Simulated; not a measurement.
{"film": "amorphous In–Ga–Zn oxide (In:Ga:Zn = 1:3:2)", "defect": "one H in an oxygen vacancy", "series": "Single H atoms in oxygen vacancies in amorphous In–Ga–Zn oxide (In:Ga:Zn = 1:3:2), from site to site", "method": "Plane-wave PAW DFT in our DFT code, at the one k-point (¼, ¼, ¼) and at the film's own fixed lattice. r²SCAN found the structures, with the middle of a smooth cutoff at 330 eV in the searches and then at 540 eV. HSE06, DD-PBE0 and HISS are single points at those structures, at 510 eV. DD-PBE0 has 1/ε∞ = 0.294 of exact exchange, by the film's calculated ε∞, and HISS is a double range-separated hybrid. An even number of electrons was relaxed without spin, and then tested for a lower magnetic state in r²SCAN, but in the hybrids only at saddles with a narrow gap. \"HSE06, relaxed\" is no single point, but has each structure converged again in HSE06. At each charge DFT relaxed starting structures about the site, and for a full shell that stayed there a learned potential proposed more. The lowest form at the site was taken, which needn't be the lowest in the cell. Where hops were searched, it then settled, step by step, into any lower minimum that it reaches with its electrons kept, either over less than 0.2 eV or, if that minimum is no hop away, by a way no higher than its lowest hop. Values are for the settled form unless they say otherwise. Only forms with the H on metal were searched, and a hydroxyl beside trapped electrons may lie lower. Further electrons count as the defect's if a metal within 4.2 Å of the H has a good share of them, so their trap may be a new bond beside it. Some starts at −1 moved metals or an O by 1 to 3 Å to make room for one, and how fast such a form arises is unknown. The learned potential followed up only the first round of those starts, and only where that gave a new or lower form. A hop moves an O or H by over 1.5 Å to another site, or changes what an H is bonded to. It keeps any trapped electrons at every minimum and saddle on its way, and in r²SCAN has a barrier back of at least 0.15 eV. Its barrier is r²SCAN's highest saddle over the start, with no zero-point energy or correction for images. Where it has several, those within 0.1 eV of that one were tested too, and some lower ones, as where its prefactor is large. Its rate adds the waiting time over any of them that lengthens the wait by a quarter or more in some method. An untested one may still be the slowest. A rate is along that one way, and counts no time in any minimum but the start. A hop's end may fall further. A single hop may be undone, so these aren't the activation energies of diffusion. Climbing-image nudged elastic bands (NEBs) ran towards the likeliest neighbouring minima. A saddle was sought at each hump, and any that converged was relaxed down both sides, until saddles, or NEBs with no hump, joined the two ends, or a few rounds had run. The lowest hops found are given, with each sort of end in turn. Rates are from harmonic transition-state theory with quantum modes and no thermal expansion, times Skodje and Truhlar's tunnelling factor for a parabolic barrier. A prefactor is one saddle's rate divided by exp(−barrier/kT), so it includes the zero-point energy, which the barrier leaves out. Every method's rate has r²SCAN's prefactor, in which any other mode within 15 cm⁻¹ of zero counts as 15. The modes are the whole cell's, at the lower cutoff. Structures and charges are r²SCAN's. In, Ga and Zn count as bonded to O within 2.65, 2.35 and 2.5 Å, and to H within 2.45, 2.2 and 2.25. A bond to O is broken or made if it passes that by 0.15 Å on both sides. Coordinates are in Å from the O, the vacant site, the H or the middle of two H.", "film's_making": "The film is modelled by 8 cubic, periodic and stoichiometric cells of 168 atoms, with no surface and no hydrogen of their own. A learned potential cooled each from a melt, at 10 K/ps from 1,900 to 700 K, at no pressure. r²SCAN relaxed the cells to zero pressure, though a cube keeps a shear stress of about 1 GPa, and aged them: it put a vacancy (neutral, and +2) or a proton at each O, or a hydride beside each metal atom, relaxed, undid that and relaxed again, and kept any form that was over 0.04 eV lower with no O–O or metal–metal bond. A wider search can still find lower ones. A sputtered or ALD film isn't made so, and its structure may differ.", "known_errors": "At 34 sites r²SCAN's search was repeated with twice the effort and another seed. Of their 50 lowest barriers, 37 stayed within 0.05 eV. The rest moved by a median of 24%, and three several-fold, mostly as the defect began in another form. At the full cutoff and with opposite finite differences, 12 hops' r²SCAN prefactors moved by 0.08 of a decade (root mean square; 20%), but the harmonic approximation itself wasn't tested. Converged again in cells eight times as large, in r²SCAN at the lower cutoff, 61 barriers moved by 0.10 eV (root mean square; 12% of their mean), and most where the defect rearranges the film widely. Nine more had saddles whose filled level lay over r²SCAN's conduction edge or within 0.3 eV of it, and at least four of those ionised. Even with their electrons kept at the defect, the nine fell by 25% on average (17% in HSE06 at those structures), and two by over 75%. At the same structures, 31 r²SCAN barriers differed in VASP by 0.05 eV (root mean square; 6%). Against the RPA at the same structures, 36 barriers of defects with H were on average 12% lower in r²SCAN, and 7 to 8% in HSE06 and DD-PBE0, while HISS's scattered by 12%. For 24 of bare vacancies, the root mean square difference was 5% in HSE06 and DD-PBE0, 10% in r²SCAN and 14% in HISS.", "lab_check": "We found no measured barrier or rate that is known to be this defect's, so these values are unchecked. Models of films' anneals and transistors' drift that were built on like calculations have missed their tests against measurements.", "cell": {"atoms": "In12 Ga36 Zn24 O96", "side_Å": 12.92, "film's_density_g/cm³": 5.48}, "site": "cell 4, site 145 (In2Ga), an O that was chosen at random, apart from its cell's others", "charges": [{"charge": "+1", "start": {"vacant_O_site_in_the_perfect_film": {"its_metals_(and_how_many_O_each_has)": "Ga at 1.85 Å (5 O), In at 2.09 Å (5 O), In at 2.09 Å (6 O)", "Bader_charge_e": -1.28, "electron's_potential_energy_over_the_mean_at_O_eV": 0.24}, "hydrogen_is": "H on metal", "hydrogen": [{"nearest_O_Å": 2.385, "its_metals": "Ga at 1.80 Å (4 O), In at 2.04 Å (5 O), In at 2.25 Å (4 O)", "Bader_charge_e": -0.49}]}, "search": "36 relaxations at neighbouring places, 21 NEBs and 24 saddles", "hops": [{"hop": "H moves among the metals", "saddles_on_the_way": 2, "H_moves_Å": [2.89], "film's_change": {"furthest_move": "O by 1.97 Å", "move_over_0.5_Å": "2 O and 1 Ga", "bonds_broken": "1 In–O, 1 Ga–O and 1 Zn–O", "bonds_made": "1 In–O and 2 Ga–O"}, "saddle": {"its_unstable_mode_moves_most": "H", "hydrogen": [{"nearest_O_Å": 2.215, "its_metals": "In at 1.71 Å (3 O), Zn at 2.11 Å (4 O)", "Bader_charge_e": -0.33}], "atoms_within_3.5_Å_of_the_moving_H_xyz": "H 0.00 0.00 0.00; In -0.96 -0.47 -1.33; Zn 1.94 0.82 -0.05; O -0.89 -1.26 1.59; O 1.65 -0.22 -1.73; O 1.68 -0.38 1.72; Ga 0.76 -2.04 1.45; Zn -0.13 0.28 2.63; O 0.95 2.43 0.53; O -1.29 1.42 -2.01; O -2.88 -1.06 -0.63; In -0.14 2.90 -1.22; Ga -2.72 -1.31 1.23; O -1.75 2.81 0.60; O 1.80 -2.84 0.10; Ga 2.42 -1.88 -1.66", "imaginary_wavenumber_cm⁻¹": 91}, "end": {"hydrogen_is": "H on metal", "hydrogen": [{"nearest_O_Å": 2.514, "its_metals": "Zn at 1.59 Å (3 O)", "Bader_charge_e": -0.44}]}, "end_over_the_start_eV": {"r²SCAN": 0.11, "HSE06": 0.16, "DD-PBE0": 0.18, "HISS": 0.18, "HSE06, relaxed": 0.15}, "barrier_eV": {"r²SCAN": 1.41, "HSE06": 1.39, "DD-PBE0": 1.41, "HISS": 1.46, "HSE06, relaxed": 1.39}, "barrier's_range_across_methods": {"eV": 0.07, "percent_of_their_mean": 5}, "zero-point_change_eV": -0.01, "rates": {"100 °C": {"prefactor_THz": 9.0, "log10_of_the_rate_per_second": {"r²SCAN": -6.1, "HSE06": -5.8, "DD-PBE0": -6.1, "HISS": -6.7, "HSE06, relaxed": -5.9}, "range_in_decades": 0.9, "H's_rate_over_D's": 0.9}, "250 °C": {"prefactor_THz": 9.8, "log10_of_the_rate_per_second": {"r²SCAN": -0.6, "HSE06": -0.4, "DD-PBE0": -0.6, "HISS": -1.0, "HSE06, relaxed": -0.4}, "range_in_decades": 0.6, "H's_rate_over_D's": 1.0}, "400 °C": {"prefactor_THz": 10.0, "log10_of_the_rate_per_second": {"r²SCAN": 2.4, "HSE06": 2.6, "DD-PBE0": 2.4, "HISS": 2.1, "HSE06, relaxed": 2.6}, "range_in_decades": 0.5, "H's_rate_over_D's": 1.0}}}, {"hop": "from H on metal to a hydroxyl", "saddles_on_the_way": 1, "H_moves_Å": [4.08], "film's_change": {"furthest_move": "O by 0.98 Å", "move_over_0.5_Å": "1 O", "bonds_broken": "1 Ga–O"}, "saddle": {"its_unstable_mode_moves_most": "H", "hydrogen": [{"nearest_O_Å": 1.337, "next_O_Å": 2.55, "between_those_O_Å": 2.8, "nearest_O's_metals": "Ga at 1.84 Å (4 O), Zn at 1.99 Å (4 O), In at 2.28 Å (5 O)", "its_metals": "Ga at 1.67 Å (3 O), In at 2.26 Å (5 O)", "Bader_charge_e": 0.01}], "atoms_within_3.5_Å_of_the_moving_H_xyz": "H 0.00 0.00 0.00; O -0.43 1.26 0.09; Ga 1.36 -0.90 0.36; In -0.39 0.69 -2.12; Ga -2.21 0.84 0.33; O 2.27 0.89 0.74; Zn 0.72 1.85 1.61; O -2.42 0.27 -1.42; O 1.49 -1.89 1.90; O -2.57 0.02 1.90; O 1.88 0.97 -2.40; O 2.67 -1.63 -0.77", "imaginary_wavenumber_cm⁻¹": 1120}, "end": {"hydrogen_is": "a hydroxyl", "hydrogen": [{"nearest_O_Å": 1.016, "next_O_Å": 1.58, "between_those_O_Å": 2.59, "nearest_O's_metals": "Ga at 1.86 Å (4 O), Zn at 1.98 Å (4 O), In at 2.59 Å (5 O)", "Bader_charge_e": 0.63}], "trapped_electrons": {"of_the_highest_filled_level": "Ga with 3 O has 22% (and gains 0.78 e), In with 5 O has 14% (and gains 0.41 e)", "closest_of_those_metals": "Ga–In at 2.78 Å, against 3.11 in the perfect film"}}, "end_over_the_start_eV": {"r²SCAN": -0.13, "HSE06": -0.19, "DD-PBE0": -0.16, "HISS": -0.08, "HSE06, relaxed": -0.19}, "barrier_eV": {"r²SCAN": 1.41, "HSE06": 1.5, "DD-PBE0": 1.55, "HISS": 1.65, "HSE06, relaxed": 1.5}, "barrier's_range_across_methods": {"eV": 0.24, "percent_of_their_mean": 16}, "zero-point_change_eV": -0.04, "rates": {"100 °C": {"prefactor_THz": 120.0, "log10_of_the_rate_per_second": {"r²SCAN": -5.0, "HSE06": -6.1, "DD-PBE0": -6.8, "HISS": -8.2, "HSE06, relaxed": -6.1}, "range_in_decades": 3.2, "H's_rate_over_D's": 2.5}, "250 °C": {"prefactor_THz": 66.0, "log10_of_the_rate_per_second": {"r²SCAN": 0.2, "HSE06": -0.6, "DD-PBE0": -1.1, "HISS": -2.1, "HSE06, relaxed": -0.6}, "range_in_decades": 2.3, "H's_rate_over_D's": 1.8}, "400 °C": {"prefactor_THz": 52.0, "log10_of_the_rate_per_second": {"r²SCAN": 3.1, "HSE06": 2.5, "DD-PBE0": 2.1, "HISS": 1.4, "HSE06, relaxed": 2.5}, "range_in_decades": 1.8, "H's_rate_over_D's": 1.6}}}, {"hop": "from H on metal to a hydroxyl", "saddles_on_the_way": 1, "H_moves_Å": [2.24], "film's_change": {"furthest_move": "In by 0.87 Å", "move_over_0.5_Å": "1 In", "bonds_broken": "1 In–O"}, "saddle": {"its_unstable_mode_moves_most": "H", "hydrogen": [{"nearest_O_Å": 1.278, "next_O_Å": 2.53, "between_those_O_Å": 2.75, "nearest_O's_metals": "Ga at 1.91 Å (4 O), Ga at 1.94 Å (4 O), In at 2.18 Å (5 O)", "Bader_charge_e": 0.07}], "atoms_within_3.5_Å_of_the_moving_H_xyz": "H 0.00 0.00 0.00; O -0.45 -0.99 -0.67; In 0.20 1.97 -0.17; In 1.60 -1.53 -0.20; O -0.05 1.25 -2.20; Ga -1.74 -1.79 0.50; O -1.93 1.73 0.55; Ga -0.78 -0.43 -2.50; Ga 1.70 0.88 2.28; O 2.60 -0.38 -1.58; O -2.23 -0.89 2.02; O 0.28 2.17 2.29; O 2.97 -0.02 1.15; Ga -1.58 2.10 2.30; O -0.81 -3.10 1.40", "imaginary_wavenumber_cm⁻¹": 1300}, "end": {"hydrogen_is": "a hydroxyl", "hydrogen": [{"nearest_O_Å": 1.006, "next_O_Å": 1.72, "between_those_O_Å": 2.72, "nearest_O's_metals": "Ga at 1.93 Å (4 O), Ga at 1.93 Å (4 O), In at 2.50 Å (4 O)", "Bader_charge_e": 0.62}], "trapped_electrons": {"of_the_highest_filled_level": "In with 4 O has 20% (and gains 0.71 e), Ga with 4 O has 12% (and gains 0.36 e)", "closest_of_those_metals": "In–Ga at 2.69 Å, against 3.36 in the perfect film"}}, "end_over_the_start_eV": {"r²SCAN": 0.7, "HSE06": 0.66, "DD-PBE0": 0.72, "HISS": 0.87, "HSE06, relaxed": 0.66}, "barrier_eV": {"r²SCAN": 1.51, "HSE06": 1.56, "DD-PBE0": 1.64, "HISS": 1.85, "HSE06, relaxed": 1.57}, "barrier's_range_across_methods": {"eV": 0.34, "percent_of_their_mean": 21}, "zero-point_change_eV": -0.07, "rates": {"100 °C": {"prefactor_THz": 420.0, "log10_of_the_rate_per_second": {"r²SCAN": -5.8, "HSE06": -6.5, "DD-PBE0": -7.5, "HISS": -10.4, "HSE06, relaxed": -6.6}, "range_in_decades": 4.6, "H's_rate_over_D's": 3.7}, "250 °C": {"prefactor_THz": 140.0, "log10_of_the_rate_per_second": {"r²SCAN": -0.4, "HSE06": -0.9, "DD-PBE0": -1.7, "HISS": -3.7, "HSE06, relaxed": -1.0}, "range_in_decades": 3.3, "H's_rate_over_D's": 2.1}, "400 °C": {"prefactor_THz": 93.0, "log10_of_the_rate_per_second": {"r²SCAN": 2.7, "HSE06": 2.3, "DD-PBE0": 1.7, "HISS": 0.1, "HSE06, relaxed": 2.2}, "range_in_decades": 2.6, "H's_rate_over_D's": 1.7}}}]}], "note_on_the_runs": "A run of rough relaxations has up to four, with the time of all and the steps of the longest.", "run_times": ["rough r²SCAN relaxations of a search, in our DFT code, 9 runs (168 atoms): 281 to 796 s each on 8 vCPUs (AMD EPYC).", "rough r²SCAN bands, with their saddles and descents, in our DFT code, 21 runs (168 atoms): 121 to 2,111 s each on 8 vCPUs (AMD EPYC, Intel Xeon).", "r²SCAN saddle search and single point, in our DFT code, 3 runs (168 atoms): 277 to 314 s each on 8 vCPUs (AMD EPYC).", "single points in HSE06, DD-PBE0, HISS, with the search for lower states, in our DFT code, 6 runs (168 atoms): 38 to 61 s each on one H200.", "HSE06 saddle search and single point, in our DFT code, 3 runs (168 atoms): 27 to 35 s each on one H200.", "r²SCAN relaxation and single point, in our DFT code, 3 runs (168 atoms): 234 to 266 s each on 8 vCPUs (AMD EPYC).", "HSE06 relaxation and single point, in our DFT code, 3 runs (168 atoms): 22 to 37 s each on one H200.", "the whole cell's rough r²SCAN force constants, by finite differences, in our DFT code, 4 runs (168 atoms): 158 to 206 s each on one H200."]}